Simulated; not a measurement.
{"property": "local vibrational modes of a defect", "host": "zinc-blende InP", "formula": "InP", "defect": "an interstitial H", "symbol": "H_i", "charge": "+1", "space_group_of_the_host": "F-43m", "series": ["Local modes of an interstitial atom in zinc-blende InP", "Local modes of H_i in zinc-blende InP, by charge", "Local modes of H_i(+1) across hosts"], "method": "Every value is calculated by DFT, and not measured, in the plane-wave PAW program VASP 6.6.1, and is in the meta-GGA r²SCAN unless it's under another method's name. The cell has 64 sites, on the lattice of r²SCAN in our DFT code, with a shifted 2×2×2 k-mesh, a cutoff of 500 eV and the PAW files H_GW, In_d and P_GW. Its charge has a uniform background, and its forces no correction for that. Each run began with a rough one in PBEsol, from neutral atoms, whose mismatch in charge can set off a BRMIX warning there. The form and spin that it starts from were the lowest at this charge in HSE06, in a search of many sites, shapes and spins in our DFT code, on an earlier build, in which this charge is stable for some Fermi levels. That leaves out states whose carrier spreads into the host's bands. Such a search misses a lower form in about 4% of cases. r²SCAN relaxed that start, and moved the light atom (H#1) by ±0.02 Å along three axes. The other force constants began as the perfect supercell's in r²SCAN, with guessed springs for new bonds. Those that a local mode needs were then calculated, by further moves along it, until at least 95% of it lay along calculated moves. That analysis is by our own code. To compare methods, r²SCAN, the screened hybrid HSE06 and the GGAs PBEsol and RPBE were each set to relax the defect in a cell of 64 sites with one k-point, and to move it there along the highest of those modes, up to three (only the highest of a degenerate set), allowing for a small change in their shape. All keep that one lattice. Each method's own would change its values. A stretch's anharmonic levels solve Schrödinger's equation on r²SCAN's curve along that mode alone. That leaves out its coupling to bends, rotation and the neighbours' own motion, which matters most for H between two atoms or in a strong hydrogen bond. There is no dispersion term, spin–orbit coupling, temperature or zero-point expansion of the lattice.", "lab_check": "For modes of H, r²SCAN passed a check against 43 measured lines, mostly stretches, in Si, Ge, III–V and II–VI compounds and oxides. Taking the anharmonic fundamental where one is given, it was 3.3% off on average and 12% at worst, and its changes between defects in one host were 15% off, with the right sign in all 61 that were over 3%. Ten of those stretches have only a harmonic value, which was 5% too high on average. With the same anharmonic shifts, HSE06 was about 4% off (mostly too high), PBEsol 6% (mostly too low) and RPBE 3%. Over both H and heavier atoms, 45 isotope shifts were 4.6% off. Most of the measured lines were read in abstracts, reviews and tables, and no mode in a gap of the host's bands was among them.", "known_error": "No larger cell was tried in this host. In silicon, a cell of this size with this k-mesh mostly gave wavenumbers up to 3% lower than one of 216 sites, and another structure for H beside Pt or Ag. Harder PAW files at 950 eV changed 115 defects' modes by 0.5% on average and 7% at most. Moving every atom changed three defects' by at most 0.2%. A mode near a band's edge can count as local in one cell and not in another, and one can be missed if it's weakly localised, above all in a gap, or if it lies mostly on a displaced neighbour. Under 1,000 cm⁻¹ HSE06's values, which come from its forces, are now and then rough. ", "definitions": "A local mode here lies outside the perfect crystal's phonon bands (over 1% above their top, or in a gap and 2.5% clear of them), and has at least 30% of its kinetic energy on the light atoms and their neighbours. The defect's other atoms may have modes of their own, which are given apart, and only where they were calculated and lie over 2% above the bands. The point group is that of the atoms within about 3 Å of the defect, to 0.05 Å. Modes that it makes degenerate are given as one, at their mean, since the cell's shape and its k-points can split them, and can lower the point group too. Wavenumbers are harmonic unless they're called anharmonic, and are for each element's commonest isotope. Whether a mode shows in infrared absorption or Raman scattering isn't calculated. A light atom's force constants and own wavenumbers are with every other atom held, along its three principal axes, and aren't lines of a spectrum. Its quartiles are those of the wavenumbers among which its kinetic energy along that axis is shared once all atoms move. Inside the host's bands these are rough, since they rest mostly on the perfect crystal's force constants, and are no sharp lines. A small v is a vacancy.", "notes": ["The partly guessed force constants suggest a further mode above the host's bands, on the defect's other atoms. It wasn't calculated, and may be false.", "HSE06 has no value for a mode that may mix strongly with others in that method, or that it found unstable.", "RPBE has no value for a mode that may mix strongly with others in that method, or that it found unstable."], "structure_in_r²SCAN": {"shape": "One H lies between the sites, with 1 P at 1.42 Å. Of the host's other atoms, these have drawn apart: P–In from 2.56 to 3.55 Å.", "point_group": "C3v", "atoms_Å": {"H#1": "0.000 0.000 0.000", "P#2": "-0.823 -0.820 0.817", "In#3": "1.224 1.229 -1.233", "P#4": "2.392 2.397 0.636", "P#5": "-0.644 2.397 -2.401", "P#6": "2.393 -0.639 -2.400"}, "largest_force_left_eV/Å": 0.009}, "electrons_in_r²SCAN": {"net_spin_μB": 0, "least_gap_within_one_spin_at_the_k_point_eV": 1.96, "energies_of_other_net_spins_above_it_unrelaxed_with_64_sites_and_one_k_point_eV": {"2 μB": 1.99}}, "top_of_the_host's_phonon_bands_in_r²SCAN": "341 cm⁻¹, from the force constants of a perfect cell of 216 sites. Those lack the long-range field of the longest longitudinal optical waves, which may lie higher, or in a gap. Without that field a gap among the optical bands can also close, and a mode in it then isn't listed.", "local_modes": [{"r²SCAN_wavenumber_cm⁻¹": 2356, "degeneracy": 1, "lies": "590% above the host's phonon bands", "motion": "It mainly stretches P#2–H#1.", "shares_of_its_kinetic_energy": {"H#1": 0.97, "P#2": 0.03}, "moves_for_a_longest_of_1": {"H#1": "0.58 0.58 -0.58"}, "changes_of_bonds_with_those_moves": {"H#1–P#2": 1.03, "H#1–In#3": -1.0}, "direction_of_H#1's_move": "0° from a ⟨111⟩ direction", "isotopes_in_r²SCAN": [{"change": "D in place of H at H#1", "wavenumber_cm⁻¹": 1689, "shift_cm⁻¹": -667.3, "ratio_of_H's_to_D's": 1.395}], "anharmonic_in_r²SCAN": {"fundamental_cm⁻¹": 2296, "change_from_the_harmonic_%": -2.6, "first_overtone_cm⁻¹": 4545, "fundamental_with_D_cm⁻¹": 1657, "ratio_of_H's_to_D's": 1.386, "change_in_P#2–H#1_in_Å_and_energy_in_eV": ["-0.308 1.636", "-0.154 0.308", "0.000 0.000", "0.154 0.188", "0.308 0.619", "0.462 1.219"], "notes": ["Of the terms that are left out, the neighbours' giving way to its mean pull would by itself lower it by roughly 1%."]}, "by_method_with_64_sites_and_one_k_point_cm⁻¹": {"r²SCAN": 2371, "HSE06": 2413, "PBEsol": 2263, "RPBE": 2338}, "methods'_range_as_%_of_their_mean": 6.4}, {"r²SCAN_wavenumber_cm⁻¹": 419, "degeneracy": 2, "split_in_this_cell_into_cm⁻¹": [421, 417], "lies": "23% above the host's phonon bands", "motion": "H#1 moves across its bond to P#2: a bend, or wag.", "shares_of_its_kinetic_energy": {"H#1": 0.73, "P#2": 0.2}, "isotopes_in_r²SCAN": [{"change": "D in place of H at H#1", "no_value": "It then mixes with other modes, or no longer counts as local."}], "by_method_with_64_sites_and_one_k_point_cm⁻¹": {"r²SCAN": 424, "HSE06": 421, "PBEsol": 412, "RPBE": 414}, "methods'_range_as_%_of_their_mean": 3.0}, {"r²SCAN_wavenumber_cm⁻¹": 282, "degeneracy": 2, "split_in_this_cell_into_cm⁻¹": [285, 280], "lies": "in the gap between the host's phonon bands, from 179 to 295 cm⁻¹", "shares_of_its_kinetic_energy": {"P#2": 0.36, "H#1": 0.14, "P#5": 0.14, "P#6": 0.06, "P#4": 0.04}, "isotopes_in_r²SCAN": [{"change": "D in place of H at H#1", "no_value": "It then mixes with other modes, or no longer counts as local."}], "note": "In a cell of 64 sites with one k-point it changed its shape, or by over 6%, so its value is less sure, and the methods aren't compared on it."}, {"r²SCAN_wavenumber_cm⁻¹": 228, "degeneracy": 1, "lies": "in the gap between the host's phonon bands, from 179 to 295 cm⁻¹", "motion": "It's mostly a motion of other atoms, with under a tenth of its kinetic energy on H#1.", "shares_of_its_kinetic_energy": {"P#2": 0.81, "In#3": 0.03, "H#1": 0.02}, "moves_for_a_longest_of_1": {"H#1": "-0.51 -0.60 0.48", "P#2": "-0.56 -0.61 0.57", "In#3": "0.05 0.06 -0.05"}, "changes_of_bonds_with_those_moves": {"H#1–In#3": 1.01}, "isotopes_in_r²SCAN": [{"change": "D in place of H at H#1", "wavenumber_cm⁻¹": 226, "shift_cm⁻¹": -2.6, "ratio_of_H's_to_D's": 1.011}]}], "light_atoms_in_r²SCAN": [{"atom": "H#1", "neighbours_Å": {"P#2": 1.421, "In#3": 2.128}, "angle_between_them_°": 180, "principal_axes": [{"axis": "-0.58 -0.58 0.58", "force_constant_eV/Å²": 20.0, "own_wavenumber_cm⁻¹": 2325, "quartiles_cm⁻¹": [2360, 2360, 2360]}, {"axis": "0.39 0.42 0.82", "force_constant_eV/Å²": 0.56, "own_wavenumber_cm⁻¹": 388, "quartiles_cm⁻¹": [330, 420, 420]}, {"axis": "-0.72 0.70 -0.02", "force_constant_eV/Å²": 0.54, "own_wavenumber_cm⁻¹": 383, "quartiles_cm⁻¹": [320, 420, 420]}], "harmonic_zero_point_energy_saved_by_D_meV": 55}], "bonds_by_method_with_64_sites_and_one_k_point_Å": {"H#1–P#2": {"r²SCAN": 1.419, "HSE06": 1.416, "PBEsol": 1.439, "RPBE": 1.426}}, "host_crystal": {"primitive_cell_Å": ["2.9534 -2.9534 0.0000", "-2.9534 0.0000 -2.9533", "2.9534 2.9534 0.0000"], "supercell_matrices": {"64 sites": [[-2, -4, -2], [-2, 0, 2], [-2, 0, -2]]}}, "run_times": ["r²SCAN relaxation, force constants and local modes, in VASP, in the small cell, on a 2×2×2 k-mesh (65 atoms): 5,943 s on 32 vCPUs (AMD EPYC).", "r²SCAN relaxation and displacements, in VASP, in the small cell (65 atoms): 967 s on 16 vCPUs (AMD EPYC).", "HSE06 relaxation and displacements, in VASP, in the small cell (65 atoms): 1,743 s on 32 vCPUs (AMD EPYC).", "PBEsol relaxation and displacements, in VASP, in the small cell (65 atoms): 513 s on 16 vCPUs (AMD EPYC).", "RPBE relaxation and displacements, in VASP, in the small cell (65 atoms): 596 s on 16 vCPUs (Intel Xeon).", "r²SCAN single point at another spin, in VASP, in the small cell (65 atoms): 338 s on 16 vCPUs (AMD EPYC)."]}